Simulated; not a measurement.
{"film": "amorphous InGaZnO₄ (cooled at 270 K/ps)", "defect": "one Cl in place of an O", "method": "Plane-wave PAW DFT in our DFT code, at the one k-point (¼, ¼, ¼) and at the film's own fixed lattice. r²SCAN found the structures, with the middle of a smooth cutoff at 330 eV in the searches and then at 540 eV. HSE06, DD-PBE0 and HISS are single points at those structures, at 510 eV. DD-PBE0 has 1/ε∞ = 0.279 of exact exchange, by the film's calculated ε∞, and HISS is a double range-separated hybrid. An even number of electrons was relaxed without spin, and then tested for a lower magnetic state in r²SCAN, but not in the hybrids. \"HSE06, relaxed\" is no single point, but has each structure converged again in HSE06. At each charge DFT relaxed starting structures about the site. Where a first round of those gave a form of the wanted sort, with an even number of electrons, a learned potential proposed more. The lowest form of that sort was taken, which needn't be the lowest in the cell. Where hops were searched, it then settled, step by step, into any lower minimum that it reaches with its charge kept, either over less than 0.2 eV or, if that minimum is no hop away, by a way no higher than its lowest hop. The film wasn't annealed about it. At +1 it's the ion Cl⁻ at the chosen O's site, or within 2.5 Å of it. At −1, r²SCAN searched for a form that traps two further electrons on metals, of which one lies within 4.2 Å of that site or of the ion. Where there is none, or the level (+1/−1) lies over the conduction edge, it's a shallow donor as far as this search shows, and any such trap is at most metastable. Its starts had the ion at or beside its site, so that form and level are for an ion that has had no time to diffuse away. Parting into a neutral vacancy and a distant ion is often lower, and is estimated apart, where both were calculated. That adds the vacancy's formation energy to that of the added ion that is its cell's lowest in r²SCAN, with no interaction or barrier. Charge 0 wasn't searched, since all three traps of one electron that we tested gave it to the band in a larger cell. A hop moves the defect by over 1.5 Å, or changes which anions are bonded to each other. It keeps its charge all the way, and in r²SCAN has a barrier back of at least 0.15 eV. Ways on which the charge leaves for a band weren't aimed at, and don't count. A move of under 2.5 Å counts only if the ion both loses a metal and gains one. Changing places with an O was hardly searched. A hop may only cross the void that it's in, and leaving that can take several times as much, so the lowest doesn't show how mobile it is. Its hops were aimed at places between the film's atoms. Most leave its own site vacant, though an O may move in. Those by way of a second vacancy, which may be far lower, weren't searched. A hop's barrier is r²SCAN's highest saddle over the start, with no zero-point energy or correction for images. Where it has several, those within 0.1 eV of that one were tested too, and some lower ones, as where its prefactor is large. Its rate adds the waiting time over any of them that lengthens the wait by a quarter or more in some method. An untested one may still be the slowest. A rate is along that one way, and counts no time in any minimum but the start. A hop's end may fall further. A single hop may be undone, so these aren't the activation energies of diffusion. Rates are from harmonic transition-state theory with quantum modes and no thermal expansion, times Skodje and Truhlar's tunnelling factor for a parabolic barrier. A prefactor is one saddle's rate divided by exp(−barrier/kT), so it includes the zero-point energy, which the barrier leaves out. Every method's rate has r²SCAN's prefactor, in which any other mode within 15 cm⁻¹ of zero counts as 15. A hop is a site's lowest of its sort in r²SCAN, even where the defect would sooner ionise. A site has no value where none of that sort was converged, and may have none where its search suggests a lower one, so those that have one needn't be typical. Nor has it one in a method in which the hop is shallow, with a filled level at its start or a counted saddle over the conduction edge or within 0.3 eV of it. Of a site's hops that end with the same sort of bonds among anions, only the lowest counts, and none does where a lower way was left unjoined. Two sites that lead to one form and hop count once. Each quantity is over the sites that have it in all the methods shown, if there are at least four, and a method that lacks over a fifth of its sites isn't shown. Any groups are by the metals about the defect's anion at the start.", "film's_making": "The film is modelled by 8 cubic, periodic and stoichiometric cells of 168 atoms, with no surface and no hydrogen of their own. A learned potential cooled each from a melt, at 270 K/ps from 1,900 to 700 K, at no pressure. r²SCAN relaxed the cells to zero pressure, though a cube keeps a shear stress of about 1 GPa, and aged them: it put a vacancy (neutral, and +2) or a proton at each O, or a hydride beside each metal atom, relaxed, undid that and relaxed again, and kept any form that was over 0.04 eV lower with no O–O or metal–metal bond. A wider search can still find lower ones. A sputtered or ALD film isn't made so, and its structure may differ.", "known_errors": {"hops": "At 14 sites of seven such defects in two compositions, r²SCAN's search was repeated with about twice the starts and paths. Two, of F and Cl in an O's place, found lower starts and hadn't ended. Of the others' 14 lowest barriers, eight stayed within 0.05 eV, and six fell, by 3 to 23%, so a lower hop is often missed. Converged again in cells four times as large, in r²SCAN at the lower cutoff, 13 barriers moved by 0.06 eV (root mean square; 4% of their mean), and one of them by about 20%. Another, which moves 26 atoms, didn't converge there. At the same structures, 94 r²SCAN barriers, none of them O₂'s, differed in VASP by 0.05 eV (root mean square; 4% of their mean), and the oxide ion's by 9%. Against the RPA at the same structures, 131 barriers of F, Cl, N₂ and the oxide ion differed by 8% in r²SCAN, 4% in HSE06, 5% in DD-PBE0 and 14% in HISS (root mean squares, over their mean of 1.3 eV). These defects' prefactors weren't tested, and nor was the harmonic approximation."}, "lab_check": {"hops": "We know of no measured barrier or rate that is surely this defect's, so these values are unchecked."}, "density_g/cm³": 5.75, "sites": "8 in 8 cells, each an O that was chosen at random, apart from its cell's others", "sites_at_which_a_hop_was_found,_by_charge": {"+1": 8}, "the barrier of the lowest hop found at charge +1 (Cl moves to another place), in eV": {"sites": 6, "mean": {"r²SCAN": 1.82, "HSE06": 1.8, "DD-PBE0": 1.81, "HISS": 1.82, "HSE06, relaxed": 1.8}, "standard_deviation": {"r²SCAN": 0.69, "HSE06": 0.76, "DD-PBE0": 0.78, "HISS": 0.87, "HSE06, relaxed": 0.75}, "least": {"r²SCAN": 1.05, "HSE06": 0.96, "DD-PBE0": 0.95, "HISS": 0.9, "HSE06, relaxed": 0.97}, "most": {"r²SCAN": 2.82, "HSE06": 3.0, "DD-PBE0": 3.04, "HISS": 3.23, "HSE06, relaxed": 2.97}, "note": "Those that have it needn't be typical."}, "log10 of the rate per second of the lowest hop found at charge +1 (Cl moves to another place), at 100 °C": {"sites": 6, "mean": {"r²SCAN": -11.4, "HSE06": -11.2, "DD-PBE0": -11.3, "HISS": -11.5, "HSE06, relaxed": -11.2}, "standard_deviation": {"r²SCAN": 8.7, "HSE06": 9.6, "DD-PBE0": 9.8, "HISS": 10.9, "HSE06, relaxed": 9.4}}, "log10 of the rate per second of the lowest hop found at charge +1 (Cl moves to another place), at 250 °C": {"sites": 6, "mean": {"r²SCAN": -4.3, "HSE06": -4.2, "DD-PBE0": -4.2, "HISS": -4.4, "HSE06, relaxed": -4.2}, "standard_deviation": {"r²SCAN": 6.1, "HSE06": 6.6, "DD-PBE0": 6.8, "HISS": 7.6, "HSE06, relaxed": 6.6}}, "log10 of the rate per second of the lowest hop found at charge +1 (Cl moves to another place), at 400 °C": {"sites": 6, "mean": {"r²SCAN": -0.4, "HSE06": -0.3, "DD-PBE0": -0.3, "HISS": -0.5, "HSE06, relaxed": -0.3}, "standard_deviation": {"r²SCAN": 4.6, "HSE06": 5.0, "DD-PBE0": 5.2, "HISS": 5.8, "HSE06, relaxed": 5.0}}}